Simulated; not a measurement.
{"formula": "YSbOSe2", "space_group": "P4/nmm", "property": "orbital make-up of the electronic states", "method": {"name": "r²SCAN+rVV10, with Löwdin's projections of the states", "program": "our DFT code", "known_error": "In our tests on 61 crystals, our DFT code and VASP agreed within 0.05 eV on a centre and 1 point on a share nine times in ten, but another choice of orbitals often changes a share by 10 to 60% of itself, and typically moves a centre by 0.1 eV, or by 0.3 for an early metal's d and 0.7 for a metal's p."}, "notes": ["Our DFT code projects the states on free atoms' orbitals, made orthogonal by Löwdin's method, and our own script averages over energy, so counts and shares are approximate.", "A shell's centre is the mean energy of the middle 80% of its filled states, over all its element's atoms, and its marks are the means around their 10% and 90% points. Its count includes its share of the bonds, so a formally empty shell has one too.", "What a shell has below the lowest energy that is counted, as in the 2s bands of N, O and F, is left out, so its count can be short.", "Energies are from the Fermi level, and states are counted down to −12 eV, or −17 for Sb 5s. A shell may have gaps between its marks, so its centre is a mean and needn't be a level. Weight in a distant band can pull a mark far out, and the centre too.", "Densities of states are of both spins, and are converged to about 5%, except beside narrow peaks and in dips. Those at the Fermi level are averaged over about 0.1 eV, so beside a steep edge they take in its tail.", "The rest of the states lies in shells that aren't named, such as most elements' outer s, or in no orbital, as between the atoms. Most metals' empty p shells aren't projected on, so their neighbours' counts and shares take in part of that weight.", "The d shell of Y is wide enough to take in part of the neighbours' states, so its weight in the filled states and at the Fermi level can be too high.", "These states are calculated without spin–orbit coupling, which would split Sb 5p and Se 4p.", "The remaining notes are on the crystal's structure and ground state.", "The ground state's two gaps alone don't show whether spin–orbit coupling has inverted the bands."], "caution": "The crystal's structure or ground state is in some doubt; see the notes after the results.", "structure": {"origin_choice": 2, "cell": {"a": 3.947, "c": 14.319}, "sites": [["Y", "2c", 0.25, 0.25, 0.0765], ["Sb", "2c", 0.25, 0.25, 0.6382], ["O", "2a", 0.75, 0.25, 0], ["Se", "2c", 0.25, 0.25, 0.3907], ["Se", "2c", 0.25, 0.25, 0.816]], "relaxed_in": "r²SCAN+rVV10", "starting_structure": "a guess, made by putting other elements into a structure that a learned potential had relaxed, and scaling its cell"}, "values": {"filled_shells": {"Y 4d": {"electrons_per_atom": 1.3, "centre_eV": -4.2, "lower_mark_eV": -5.4, "upper_mark_eV": -2.3}, "Sb 5s": {"electrons_per_atom": 1.8, "centre_eV": -9.3, "lower_mark_eV": -14.2, "upper_mark_eV": -2.2}, "Sb 5p": {"electrons_per_atom": 2.2, "centre_eV": -4.2, "lower_mark_eV": -6.0, "upper_mark_eV": -1.8}, "O 2p": {"electrons_per_atom": 4.9, "centre_eV": -4.04, "lower_mark_eV": -5.2, "upper_mark_eV": -2.7}, "Se 4p": {"electrons_per_atom": 4.6, "centre_eV": -3.14, "lower_mark_eV": -6.2, "upper_mark_eV": -1.5}}, "states_at_the_fermi_level_per_eV_per_atom": 0.01, "mean_states_per_eV_per_atom_in_ranges_from_the_fermi_level": {"−1.5 to 0 eV": 0.16, "−0.3 to 0 eV": 0.004, "0 to 0.3 eV": 0.076, "0 to 1.5 eV": 0.15}, "shares_at_the_fermi_level_percent": {"Sb 5p": 58, "Se 4p": 22, "Sb 5s": 5, "Y 4d": 2, "O 2p": 1, "the rest": 12}, "states_at_the_fermi_level_per_eV_per_atom_of_its_element": {"Y 4d": 0.001, "Sb 5s": 0.003, "Sb 5p": 0.03, "O 2p": 0.0, "Se 4p": 0.006}}, "ground_state": {"method": "r²SCAN+rVV10", "program": "our DFT code", "energy_above_hull_meV_per_atom": 26, "magnetic_order": "none"}, "notes_on_the_results": {"notes": ["Within 1.5 eV of the Fermi level the density of states, per eV and atom and averaged over about 0.1 eV, is highest (0.51) at the lower end of that range. Unaveraged, it is under 0.002, as in a gap or a very light band, from about −0.13 to +0.13 eV.", "The remaining notes are on the crystal's structure and ground state.", "The ground state's bands, in r²SCAN+rVV10, touch or overlap only slightly, and that functional can close a real gap."]}, "run_times": {"this_property": ["Our DFT code, r²SCAN+rVV10 single point with density of states (10 atoms, 192 k-points, 1,445-point k-mesh for the density of states): 16 s on 16 vCPUs (AMD EPYC)."]}}